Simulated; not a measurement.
{"material": "R-3 CaPtF₆(01-12) on P3₁21 GaPO₄(10-10)", "family": "junctions of semiconductors and insulators", "design": {"substrate": "GaPO4", "film": "CaPtF6", "fit": 1}, "method": "One abrupt interface between two stoichiometric slabs in vacuum, at 0 K, with the film strained to the substrate. Indices are on the axes of each space group's standard setting. Each crystal was relaxed beforehand in r²SCAN+rVV10 in VASP. The learned potential PET-MAD ranked its faces and endings, and with D3 chose the arrangement, and but for magnetic metals and some other magnets set the film's thinning and inner displacements and each slab's far face, which DFT holds as they are. r²SCAN+rVV10 in our DFT code (PAW, 480 eV, dipole correction) relaxed up to 6 Å on each side of the interface, and the same atoms of each slab alone, for up to three pairs of endings. The values are those of the pair with the highest work of separation less the cost of its two cuts, which is the potential's less what the bare slabs gain in DFT. That pair's bare substrate is then looked up in a table, made once beforehand, of the slabs that this library's calculations relaxed for the same cut of that face. The lowest in the same cell and on the same k-mesh is taken, unless one on another mesh, or in a smaller cell that tiles this one, is clearly lower. Any with more paired anions is passed over. The table's slab is run as it stands, in this cell and on this k-mesh, and here it's 0.37 J/m² lower than the search's own. So the work of separation, the substrate's bare levels and the dipole are that slab's. The bare film is the search's own, and may not be its lowest. The film is then joined to that slab again, as it is wherever under 0.5 J/m² of work is left. On that build the new cell ends within 0.05 J/m² of the first, so the first is reported, with none of its values from that build. The field that carries the joined cell's band edges to the interface is still fitted with the search's own slab. Band edges are those of the unstrained bulk crystals in HSE06, plus any spin–orbit shift, lined up by the atoms' potentials in each slab's middle, and followed to the interface along any field there. The spin–orbit shifts of GaPO₄ and CaPtF₆ are from r²SCAN in VASP.", "check_against_measurements": {"summary": "The valence offsets were compared with published measurements on 103 pairs, whatever face was measured, and the conduction offsets on 40, many of them derived from measured gaps. They were 0.91 and 0.93 eV off (root mean square). Half of the valence offsets were within 0.38 eV, but 19 missed by over 1 eV, and the worst by 3.9 eV. Sorted afterwards, those with a face that is said to be made neutral by a partly filled plane, or with a warning of a field, did no better than predicting no change, and those with a gap of over 6 eV were about 1.2 eV off. The work and the dipole are unchecked. About a fifth of the library was added after this comparison: most of its magnets, ordered alloys and semimetals, every crystal of over 24 atoms, and those with Pr, Nd or a noble gas.", "properties": {"valence offset": {"bar": "missed, with a mean error in a change of 0.92 eV, against a bar of 0.35 and 1.76 for predicting no change", "least_change_taken_as_resolved": "0.95 eV"}, "conduction offset": {"bar": "missed, with a mean error in a change of 0.70 eV, against a bar of 0.35 and 1.42 for predicting no change", "least_change_taken_as_resolved": "0.95 eV"}}}, "known_limit": "Our DFT code often warns that a k-mesh, which is shifted off Γ, lacks the crystal's symmetry. For 107 bulk crystals with that warning, the HSE06 gaps were within 0.1 eV of VASP's. Its effect on the slabs is untested.", "warnings": ["Nothing tests how far the two crystals would react in time, or whether this interface could be grown. Other faces, endings or oxygen contents can give very different values."], "caution": "Some of these results are doubtful; see the notes after them.", "substrate": {"formula": "GaPO4", "space_group": "P3_121", "lattice_lengths_A": [4.842, 4.842, 11.032], "face": "(10-10)", "cells_in_the_ending": 1, "outer_planes_before_relaxing": "O, PO at 1.3 Å, GaO at 1.9 Å, O₂ at 2.4 Å", "on_the_relaxed_bare_face": "each element's outermost atom lies at a depth of 0.0 Å for O, 1.0 Å for P and 1.3 Å for Ga", "hse06_gap_eV": 6.71, "r2scan_rvv10_gap_without_spin_orbit_coupling_eV": 5.38, "spin_orbit_coupling_included": true, "bare_ionisation_energy_eV": 9.34, "bare_electron_affinity_eV": 2.62}, "film": {"formula": "CaPtF6", "space_group": "R-3", "lattice_lengths_A": [5.068, 5.068, 14.946], "face": "(01-12)", "cells_in_the_ending": 1, "outer_planes_before_relaxing": "F, F₂ at 1.1 Å, CaPt at 1.7 Å, F₂ at 2.4 Å", "on_the_relaxed_bare_face": "each element's outermost atom lies at a depth of 0.0 Å for F, 1.4 Å for Pt and 1.4 Å for Ca", "note": "The lattice lengths are the unstrained crystal's, and the bare levels the strained film's.", "hse06_gap_eV": 4.65, "r2scan_rvv10_gap_without_spin_orbit_coupling_eV": 3.16, "spin_orbit_coupling_included": true, "bare_ionisation_energy_eV": 9.2, "bare_electron_affinity_eV": 4.55}, "fit": "2 cells of CaPtF₆(01-12) on 1 of GaPO₄(10-10), with [2-1-10] along [1-210], in 53.4 Å² and 170 atoms; the film is strained by −4.4% and −4.5% in the plane and +1.9% along its normal", "values": {"valence_offset_eV": 1.14, "conduction_offset_eV": -0.93, "work_of_separation_J_per_m2": 0.4, "shortest_distance_across_A": 1.9, "interface_dipole_eV": 1.0, "alignment": "straddling (type I), with the lower conduction edge in CaPtF₆ and the higher valence edge in CaPtF₆"}, "standard_errors": {"valence_offset_eV": 1.07, "conduction_offset_eV": 1.07, "work_of_separation_J_per_m2": 0.02, "shortest_distance_across_A": 0.09, "interface_dipole_eV": 1.07}, "definitions": {"valence_offset_eV": "The film's valence edge less the substrate's.", "conduction_offset_eV": "The film's conduction edge less the substrate's.", "work_of_separation_J_per_m2": "The energy to part the interface into two relaxed slabs, with the film still strained.", "shortest_distance_across_A": "The shortest distance between an atom of the substrate and one of the film.", "interface_dipole_eV": "How far joining raises the film's levels against the substrate's, from where a common vacuum level puts them.", "standard_errors": "Rough allowances for tied endings or joined cells, a field in a slab, charge in r²SCAN's bands or a semimetal's gap on the k-mesh. They aren't statistical, and leave out the method's own error."}, "search": ["the learned potential PET-MAD, with D3's dispersion, relaxed 32 placings, and has a work of separation of 0.73 J/m² for this one, against its own bare slabs", "GaPO₄ ends, before relaxing and in one cell of its face, in O, PO at 1.3 Å, GaO at 1.9 Å, O₂ at 2.4 Å", "CaPtF₆ ends, before relaxing and in one cell of its face, in F, F₂ at 1.1 Å, CaPt at 1.7 Å, F₂ at 2.4 Å"], "other_endings": [], "bonding": "shortest distance across 1.90 Å (F–Ga, the film's atom first); contacts within 1.17 times their covalent radii and 0.7 Å of both atoms' shortest: F–Ga 1.9 per nm² at 1.90 Å, Ca–O 1.9 per nm² at 2.21 Å", "structure": {"cell_A": [[4.842, 0.0, 0.0], [0.0, 11.032, 0.0], [0.0, 0.0, 57.6]], "symbols": "O O P Ga O O O O Ga P O O O O O O P Ga Ga P O O O O O O Ga P O O O O O O P Ga Ga P O O O O O O Ga P O O O O O O P Ga Ga P O O O O O O Ga P O O O O O O P Ga Ga P O O O O O O Ga P O O O O Ga P O O F F F Ca Pt F F F F F F Ca Pt F F F F F F Ca Pt F F F F F F Ca Pt F F F F F F Ca Pt F F F F F F Ca Pt F F F F F F Ca Pt F F F F F F Ca Pt F F F F F F Ca Pt F F F F F F Ca Pt F F F", "substrate_atoms": 90, "positions_from_the_learned_potential_A": [[4.49, 2.23, 7.28], [2.36, 1.4, 8.41], [3.86, 1.83, 8.52], [1.39, 0.32, 9.4], [4.49, 0.61, 9.31], [3.91, 2.98, 9.63], [3.6, 8.83, 9.6], [1.82, 10.3, 10.75], [3.43, 2.83, 11.31], [2.81, 9.06, 10.8], [1.91, 7.86, 11.23], [1.74, 2.09, 11.47], [3.68, 9.45, 12.08], [3.67, 4.29, 12.29], [4.41, 1.42, 12.5], [4.3, 6.68, 12.61], [1.09, 1.75, 12.83], [1.13, 7.38, 12.75], [3.42, 10.82, 13.18], [3.52, 5.52, 13.2], [1.77, 0.55, 13.47], [2.06, 5.91, 13.38], [1.19, 2.98, 13.72], [1.15, 8.8, 13.94], [4.08, 5.12, 14.58], [4.19, 10.4, 14.77], [0.23, 3.68, 15.11], [0.24, 9.19, 15.11], [4.19, 7.99, 15.44], [4.08, 2.23, 15.63], [1.14, 9.59, 16.28], [1.25, 4.31, 16.48], [2.05, 1.45, 16.8], [1.82, 6.72, 16.81], [3.51, 1.84, 17.0], [3.52, 7.35, 17.01], [1.1, 0.0, 17.4], [1.09, 5.52, 17.41], [4.24, 0.63, 17.6], [4.47, 5.91, 17.61], [3.67, 3.04, 17.93], [3.56, 8.8, 18.13], [1.66, 5.12, 18.78], [1.77, 10.4, 18.97], [2.65, 3.68, 19.3], [2.66, 9.19, 19.3], [1.77, 7.99, 19.63], [1.66, 2.23, 19.83], [3.56, 9.59, 20.47], [3.67, 4.31, 20.67], [4.47, 1.45, 21.0], [4.24, 6.72, 21.0], [1.09, 1.84, 21.19], [1.1, 7.35, 21.2], [3.52, 0.0, 21.6], [3.51, 5.52, 21.6], [1.82, 0.63, 21.79], [2.05, 5.91, 21.8], [1.25, 3.04, 22.13], [1.14, 8.8, 22.32], [4.08, 5.12, 22.97], [4.19, 10.4, 23.16], [0.23, 3.68, 23.5], [0.24, 9.19, 23.5], [4.19, 7.99, 23.83], [4.08, 2.23, 24.02], [1.15, 9.59, 24.67], [1.24, 4.41, 24.82], [2.07, 1.43, 25.22], [1.77, 6.84, 25.15], [3.54, 1.81, 25.4], [3.44, 7.58, 25.45], [1.16, 10.98, 25.88], [1.11, 5.61, 25.75], [4.32, 0.64, 25.97], [4.42, 5.91, 26.05], [3.71, 3.02, 26.32], [3.69, 8.9, 26.6], [1.76, 5.23, 27.08], [1.97, 10.55, 27.41], [3.45, 4.53, 27.23], [2.86, 9.37, 27.89], [1.86, 8.17, 28.09], [3.71, 9.7, 29.04], [3.96, 4.35, 28.9], [4.49, 6.76, 29.13], [1.31, 7.31, 29.56], [3.84, 5.57, 29.89], [2.34, 5.91, 30.02], [4.53, 5.23, 31.16], [3.09, 6.05, 50.32], [0.66, 6.34, 49.39], [1.71, 9.3, 49.45], [4.74, 8.23, 48.57], [2.25, 11.02, 48.7], [2.79, 7.21, 47.96], [3.85, 10.16, 48.03], [1.43, 10.47, 46.98], [0.44, 7.84, 46.46], [2.84, 8.34, 45.48], [3.87, 5.77, 45.44], [2.0, 10.25, 44.76], [4.42, 7.49, 44.76], [0.19, 9.18, 44.06], [1.17, 6.66, 44.04], [3.61, 7.16, 43.02], [2.81, 9.95, 42.64], [0.41, 10.45, 41.63], [1.39, 7.93, 41.6], [4.42, 6.86, 40.9], [2.0, 9.62, 40.9], [2.61, 5.79, 40.21], [3.59, 8.78, 40.18], [1.19, 9.29, 39.16], [0.39, 6.56, 38.79], [2.83, 7.05, 37.77], [3.81, 10.05, 37.75], [2.01, 8.95, 37.03], [4.41, 6.23, 37.07], [0.1, 7.97, 36.39], [1.17, 10.87, 36.4], [3.55, 5.94, 35.37], [2.51, 8.47, 34.79], [0.17, 9.12, 33.73], [1.2, 6.52, 33.46], [3.82, 5.42, 33.23], [1.79, 8.32, 33.02], [2.37, 10.13, 32.6], [3.4, 7.52, 32.33], [1.06, 8.3, 31.15], [3.09, 0.53, 50.32], [0.66, 0.82, 49.39], [1.71, 3.79, 49.45], [4.74, 2.71, 48.57], [2.25, 5.5, 48.7], [2.79, 1.7, 47.96], [3.85, 4.65, 48.03], [1.43, 4.95, 46.98], [0.44, 2.32, 46.46], [2.84, 2.82, 45.48], [3.87, 0.25, 45.44], [2.0, 4.74, 44.76], [4.42, 1.98, 44.76], [0.19, 3.67, 44.06], [1.17, 1.15, 44.04], [3.61, 1.65, 43.02], [2.81, 4.43, 42.64], [0.41, 4.93, 41.63], [1.39, 2.41, 41.6], [4.42, 1.34, 40.9], [2.0, 4.1, 40.9], [2.61, 0.27, 40.21], [3.59, 3.27, 40.18], [1.19, 3.77, 39.16], [0.39, 1.04, 38.79], [2.83, 1.54, 37.77], [3.81, 4.53, 37.75], [1.99, 3.46, 37.02], [4.41, 0.7, 37.06], [0.1, 2.45, 36.4], [1.15, 5.41, 36.34], [3.63, 0.3, 35.32], [2.5, 3.57, 34.74], [0.05, 3.57, 33.86], [1.2, 1.11, 34.25], [4.4, 0.12, 33.08], [1.63, 2.69, 33.22], [2.12, 4.26, 32.22], [3.23, 1.86, 32.55], [0.78, 1.73, 31.78]], "relaxed_positions_A": [[4.49, 2.23, 7.28], [2.36, 1.4, 8.41], [3.86, 1.83, 8.52], [1.39, 0.32, 9.4], [4.49, 0.61, 9.31], [3.91, 2.98, 9.63], [3.6, 8.83, 9.6], [1.82, 10.3, 10.75], [3.43, 2.83, 11.31], [2.81, 9.06, 10.8], [1.91, 7.86, 11.23], [1.74, 2.09, 11.47], [3.68, 9.45, 12.08], [3.67, 4.29, 12.29], [4.41, 1.42, 12.5], [4.3, 6.68, 12.61], [1.09, 1.75, 12.83], [1.13, 7.38, 12.75], [3.42, 10.82, 13.18], [3.52, 5.52, 13.2], [1.77, 0.55, 13.47], [2.06, 5.91, 13.38], [1.19, 2.98, 13.72], [1.15, 8.8, 13.94], [4.08, 5.12, 14.58], [4.19, 10.4, 14.77], [0.23, 3.68, 15.11], [0.24, 9.19, 15.11], [4.19, 7.99, 15.44], [4.08, 2.23, 15.63], [1.14, 9.59, 16.28], [1.25, 4.31, 16.48], [2.05, 1.45, 16.8], [1.82, 6.72, 16.81], [3.51, 1.84, 17.0], [3.52, 7.35, 17.01], [1.1, 0.0, 17.4], [1.09, 5.52, 17.41], [4.24, 0.63, 17.6], [4.47, 5.91, 17.61], [3.67, 3.04, 17.93], [3.56, 8.8, 18.13], [1.66, 5.12, 18.78], [1.77, 10.4, 18.97], [2.65, 3.68, 19.3], [2.66, 9.19, 19.3], [1.77, 7.99, 19.63], [1.66, 2.23, 19.83], [3.56, 9.59, 20.47], [3.67, 4.31, 20.67], [4.47, 1.45, 21.0], [4.24, 6.72, 21.0], [1.09, 1.84, 21.19], [1.1, 7.35, 21.2], [3.52, 0.0, 21.6], [3.51, 5.52, 21.6], [1.82, 0.63, 21.79], [2.05, 5.91, 21.8], [1.25, 3.04, 22.13], [1.14, 8.8, 22.32], [4.08, 5.12, 22.97], [4.19, 10.4, 23.16], [0.23, 3.68, 23.5], [0.24, 9.19, 23.5], [4.19, 7.99, 23.83], [4.08, 2.23, 24.02], [1.15, 9.59, 24.67], [1.24, 4.42, 24.81], [2.08, 1.44, 25.23], [1.77, 6.85, 25.16], [3.55, 1.82, 25.4], [3.44, 7.58, 25.45], [1.16, 10.98, 25.88], [1.11, 5.61, 25.75], [4.32, 0.64, 25.98], [4.42, 5.91, 26.05], [3.72, 3.03, 26.33], [3.7, 8.91, 26.59], [1.74, 5.23, 27.09], [1.97, 10.54, 27.41], [3.44, 4.54, 27.22], [2.86, 9.36, 27.88], [1.88, 8.14, 28.06], [3.71, 9.67, 29.03], [3.95, 4.36, 28.9], [4.51, 6.76, 29.1], [1.32, 7.32, 29.54], [3.85, 5.58, 29.88], [2.36, 5.93, 30.04], [4.56, 5.26, 31.14], [3.08, 6.05, 50.31], [0.66, 6.34, 49.37], [1.71, 9.3, 49.43], [4.74, 8.22, 48.55], [2.25, 11.01, 48.68], [2.79, 7.21, 47.95], [3.85, 10.16, 48.01], [1.42, 10.47, 46.97], [0.44, 7.83, 46.45], [2.84, 8.34, 45.46], [3.86, 5.77, 45.43], [2.0, 10.25, 44.74], [4.42, 7.49, 44.74], [0.19, 9.18, 44.05], [1.17, 6.66, 44.02], [3.61, 7.16, 43.0], [2.81, 9.95, 42.63], [0.41, 10.44, 41.61], [1.39, 7.92, 41.59], [4.42, 6.86, 40.89], [2.0, 9.61, 40.89], [2.61, 5.79, 40.19], [3.59, 8.78, 40.17], [1.19, 9.28, 39.15], [0.38, 6.55, 38.77], [2.83, 7.05, 37.76], [3.81, 10.05, 37.73], [2.01, 8.95, 37.02], [4.41, 6.23, 37.06], [0.1, 7.97, 36.38], [1.16, 10.86, 36.4], [3.56, 5.94, 35.36], [2.49, 8.47, 34.79], [0.16, 9.13, 33.72], [1.18, 6.53, 33.46], [3.81, 5.4, 33.22], [1.78, 8.32, 33.02], [2.38, 10.12, 32.6], [3.39, 7.51, 32.35], [1.06, 8.28, 31.15], [3.08, 0.53, 50.31], [0.66, 0.82, 49.37], [1.71, 3.79, 49.43], [4.74, 2.71, 48.55], [2.25, 5.5, 48.68], [2.79, 1.7, 47.95], [3.85, 4.65, 48.01], [1.42, 4.95, 46.97], [0.44, 2.32, 46.45], [2.84, 2.82, 45.46], [3.86, 0.25, 45.43], [2.0, 4.73, 44.74], [4.42, 1.98, 44.74], [0.19, 3.66, 44.05], [1.17, 1.14, 44.02], [3.61, 1.65, 43.0], [2.81, 4.43, 42.63], [0.41, 4.93, 41.61], [1.39, 2.41, 41.59], [4.42, 1.34, 40.89], [2.0, 4.1, 40.89], [2.61, 0.27, 40.19], [3.59, 3.27, 40.17], [1.19, 3.77, 39.15], [0.38, 1.04, 38.77], [2.83, 1.54, 37.76], [3.81, 4.53, 37.73], [2.0, 3.46, 37.0], [4.41, 0.7, 37.05], [0.1, 2.45, 36.4], [1.15, 5.4, 36.33], [3.62, 0.3, 35.31], [2.5, 3.57, 34.74], [0.04, 3.57, 33.87], [1.2, 1.1, 34.24], [4.4, 0.13, 33.08], [1.63, 2.69, 33.22], [2.11, 4.26, 32.22], [3.22, 1.86, 32.55], [0.77, 1.72, 31.78]], "largest_force_eV_per_A": 0.049}, "notes_on_the_results": {"warnings": ["Alone, the slab of GaPO₄ has states deep in its gap, as a face that isn't fully reconstructed does. Its bare levels, the dipole and the work may therefore be far from a real surface's, and so may the line-up where the crystals hardly bond.", "The slab of CaPtF₆ carries a field, by which its levels are put 0.13 eV lower at the interface than in its middle. The values are less sure for that.", "In the slab of CaPtF₆, the elements' potentials have shifted from the bulk's by amounts that differ by 0.32 eV, and their mean places its edges.", "The joined cell has rearranged, moving an atom of Ga in GaPO₄ by 1.3 Å, and another search could end elsewhere.", "Alone, the slab of GaPO₄ has rearranged, moving an atom of O by 2.1 Å. Its bare levels are that slab's, and the work is measured against it.", "Alone, the slab of CaPtF₆ has rearranged, moving an atom of F by 1.6 Å. Its bare levels are that slab's, and the work is measured against it.", "The two joined cells are within 0.1 J/m² of each other, so either may form. The standard errors allow half of the differences between their values.", "The comparison with measurements had each search's own bare slabs and joined cell, so it doesn't test a work that is found this way."]}, "run_times": ["structure search with the learned potential PET-MAD and D3 (170 atoms): 795 s on 16 vCPUs (AMD EPYC).", "r²SCAN+rVV10 potentials and edges of a bulk crystal in our DFT code, 2 runs (8 to 18 atoms): 10 to 11 s each on 16 vCPUs (AMD EPYC, Intel Xeon).", "HSE06 band edges of a bulk crystal in our DFT code, 2 runs (8 to 18 atoms): 7 to 16 s each on 16 vCPUs (AMD EPYC).", "r²SCAN+rVV10 relaxation of a slab in our DFT code, 3 runs (80 to 170 atoms): 54 to 338 s each on 16 vCPUs (AMD EPYC, Intel Xeon).", "r²SCAN+rVV10 single point of a slab in our DFT code, 3 runs (80 to 170 atoms): 52 to 213 s each on 16 vCPUs (AMD EPYC).", "r²SCAN+rVV10 single point of the table's slab in our DFT code (90 atoms): 57 s on 16 vCPUs (AMD EPYC).", "r²SCAN+rVV10 single point of a slab in our DFT code, 2 runs (170 atoms): 162 to 187 s each on 16 vCPUs (AMD EPYC, Intel Xeon).", "r²SCAN+rVV10 single point of a slab in our DFT code, 2 runs (80 to 90 atoms): 63 to 131 s each on 8 vCPUs (AMD EPYC, Intel Xeon).", "potentials and band edges of a bulk crystal in our DFT code, in r²SCAN+rVV10, 2 runs (8 to 18 atoms): 5 to 12 s each on 16 vCPUs (AMD EPYC, Intel Xeon).", "search of a film's placings with the learned potential PET-MAD and D3 (170 atoms): 104 s on 16 vCPUs (AMD EPYC).", "r²SCAN+rVV10 relaxation of a slab in our DFT code (170 atoms): 532 s on 32 vCPUs (Intel Xeon).", "HSE06 band edges of GaPO₄, at listed points and over the zone, in our DFT code (18 atoms): 26 s on 16 vCPUs (AMD EPYC).", "HSE06 band edges of CaPtF₆, at listed points and over the zone, in our DFT code (8 atoms): 15 s on 16 vCPUs (AMD EPYC)."]}